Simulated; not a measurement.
{"material": "F-43m SiGe(110) on P2₁/c La₂Si₂O₇(011)", "family": "junctions of semiconductors and insulators", "design": {"substrate": "La2Si2O7", "film": "SiGe", "fit": 1}, "method": "One abrupt interface between two stoichiometric slabs in vacuum, at 0 K, with the film strained to the substrate. Indices are on the axes of each space group's standard setting. Each crystal was relaxed beforehand in r²SCAN+rVV10 in VASP. The learned potential PET-MAD ranked its faces and endings, and with D3 chose the arrangement, and but for magnetic metals and some other magnets set the film's thinning and inner displacements and each slab's far face, which DFT holds as they are. r²SCAN+rVV10 in our DFT code (PAW, 480 eV, dipole correction) relaxed up to 6 Å on each side of the interface, and the same atoms of each slab alone, for up to three pairs of endings. The values are those of the pair with the highest work of separation less the cost of its two cuts, which is the potential's less what the bare slabs gain in DFT. Band edges are those of the unstrained bulk crystals in HSE06, plus any spin–orbit shift from r²SCAN in VASP, lined up by the atoms' potentials in each slab's middle, and followed to the interface along any field there.", "check_against_measurements": {"summary": "The valence offsets were compared with published measurements on 103 pairs, whatever face was measured, and the conduction offsets on 40, many of them derived from measured gaps. They were 0.91 and 0.93 eV off (root mean square). Half of the valence offsets were within 0.38 eV, but 19 missed by over 1 eV, and the worst by 3.9 eV. Sorted afterwards, those with a face that is said to be made neutral by a partly filled plane, or with a warning of a field, did no better than predicting no change, and those with a gap of over 6 eV were about 1.2 eV off. The work and the dipole are unchecked. About a fifth of the library was added after this comparison: most of its magnets, ordered alloys and semimetals, every crystal of over 24 atoms, and those with Pr, Nd or a noble gas.", "properties": {"valence offset": {"bar": "missed, with a mean error in a change of 0.92 eV, against a bar of 0.35 and 1.76 for predicting no change", "least_change_taken_as_resolved": "0.95 eV"}, "conduction offset": {"bar": "missed, with a mean error in a change of 0.70 eV, against a bar of 0.35 and 1.42 for predicting no change", "least_change_taken_as_resolved": "0.95 eV"}}}, "known_limit": "Our DFT code often warns that a k-mesh, which is shifted off Γ, lacks the crystal's symmetry. For 107 bulk crystals with that warning, the HSE06 gaps were within 0.1 eV of VASP's. Its effect on the slabs is untested.", "warnings": ["Only those faces of La₂Si₂O₇ that have small cells were tried, so it may have one of lower energy.", "Nothing tests how far the two crystals would react in time, or whether this interface could be grown. Other faces, endings or oxygen contents can give very different values."], "caution": "Some of these results are doubtful; see the notes after them.", "substrate": {"formula": "La2Si2O7", "space_group": "P2_1/c", "lattice_lengths_A": [5.424, 8.746, 14.177], "face": "(011)", "cells_in_the_ending": 1, "outer_planes_before_relaxing": "La, La at 0.4 Å, O₂ at 0.9 Å, O₃ at 1.4 Å (the cut goes through a plane of La₂O, and leaves it partly filled, with La)", "on_the_relaxed_bare_face": "each element's outermost atom lies at a depth of 0.0 Å for La, 0.2 Å for O and 1.2 Å for Si", "hse06_gap_eV": 6.95, "r2scan_rvv10_gap_without_spin_orbit_coupling_eV": 5.57, "spin_orbit_coupling_included": true, "bare_ionisation_energy_eV": 5.21, "bare_electron_affinity_eV": -1.74}, "film": {"formula": "SiGe", "space_group": "F-43m", "lattice_lengths_A": [5.53, 5.53, 5.53], "face": "(110)", "cells_in_the_ending": 1, "outer_planes_before_relaxing": "SiGe, SiGe at 2.0 Å", "on_the_relaxed_bare_face": "each element's outermost atom lies at a depth of 0.0 Å for Ge and 0.8 Å for Si", "note": "The lattice lengths are the unstrained crystal's, and the bare levels the strained film's.", "hse06_gap_eV": 1.01, "r2scan_rvv10_gap_without_spin_orbit_coupling_eV": 0.72, "spin_orbit_coupling_included": true, "bare_ionisation_energy_eV": 5.17, "bare_electron_affinity_eV": 4.16}, "fit": "4 cells of SiGe(110) on 1 of La₂Si₂O₇(011), with [001] along [100], in 85.6 Å² and 236 atoms; the film is strained by +0.9% and −1.9% in the plane and +0.7% along its normal", "values": {"valence_offset_eV": 2.32, "conduction_offset_eV": -3.62, "work_of_separation_J_per_m2": 0.78, "shortest_distance_across_A": 1.7, "interface_dipole_eV": 2.28, "alignment": "straddling (type I), with the lower conduction edge in SiGe and the higher valence edge in SiGe"}, "standard_errors": {}, "definitions": {"valence_offset_eV": "The film's valence edge less the substrate's.", "conduction_offset_eV": "The film's conduction edge less the substrate's.", "work_of_separation_J_per_m2": "The energy to part the interface into two relaxed slabs, with the film still strained.", "shortest_distance_across_A": "The shortest distance between an atom of the substrate and one of the film.", "interface_dipole_eV": "How far joining raises the film's levels against the substrate's, from where a common vacuum level puts them."}, "search": ["the learned potential PET-MAD, with D3's dispersion, relaxed 32 placings, and has a work of separation of 0.88 J/m² for this one", "La₂Si₂O₇ ends, before relaxing and in one cell of its face, in La, La at 0.4 Å, O₂ at 0.9 Å, O₃ at 1.4 Å (the cut goes through a plane of La₂O, and leaves it partly filled, with La)", "SiGe ends, before relaxing and in one cell of its face, in SiGe, SiGe at 2.0 Å", "the far face of SiGe, away from the interface, is capped with hydrogen, which the count of atoms includes"], "other_endings": [], "bonding": "shortest distance across 1.70 Å (Si–O, the film's atom first); contacts within 1.17 times their covalent radii and 0.7 Å of both atoms' shortest: Si–O 1.2 per nm² at 1.70 Å, Ge–La 4.7 per nm² at 3.21–3.55 Å, Si–La 1.2 per nm² at 3.31 Å", "structure": {"cell_A": [[5.424, 0.0, 0.0], [-0.094, 15.782, 0.0], [0.0, 0.0, 60.48]], "symbols": "La La O O O O O La O Si O O Si O Si Si O O O La O O O O La O O O Si Si O Si O O Si O La O O O O O La La La La O O O O O La O Si O O Si O Si Si O O O La O O O O La O O O Si Si O Si O O Si O La O O O O O La La La La O O O O O La O Si O O Si O Si Si O O O La O O O O La O O O Si Si O Si O O Si O La O O O O O La La Ge Si Ge Si Ge Si Ge Si Ge Si Ge Si Ge Si Ge Si Ge Si Ge Si Ge Si Ge Si H H Ge Si Ge Si Ge Si Ge Si Ge Si Ge Si Ge Si Ge Si Ge Si Ge Si Ge Si Ge Si H H Ge Si Ge Si Ge Si Ge Si Ge Si Ge Si Ge Si Ge Si Ge Si Ge Si Ge Si Ge Si H H Ge Si Ge Si Ge Si Ge Si Ge Si Ge Si Ge Si Ge Si Ge Si Ge Si Ge Si Ge Si H H", "substrate_atoms": 132, "positions_from_the_learned_potential_A": [[4.16, 8.81, 7.06], [4.36, 2.79, 7.27], [2.6, 10.46, 7.28], [-0.06, 10.71, 7.64], [1.25, 2.45, 7.5], [4.0, 0.8, 7.88], [0.51, 7.66, 7.72], [3.93, 12.67, 8.27], [2.92, 4.25, 8.47], [1.4, 10.67, 8.37], [3.04, 7.55, 8.59], [0.16, 4.46, 8.54], [1.49, 3.54, 8.67], [5.3, 14.54, 8.95], [1.48, 7.85, 9.01], [4.06, 15.57, 9.13], [1.75, 12.05, 9.11], [2.79, 14.56, 9.26], [1.4, 9.43, 9.44], [4.2, 5.78, 9.92], [1.45, 2.93, 10.22], [1.0, 6.94, 10.25], [4.53, 12.32, 10.36], [4.27, 0.71, 10.48], [1.28, 13.65, 10.85], [3.96, 10.02, 11.44], [2.75, 4.85, 11.6], [3.74, 7.36, 11.69], [1.52, 3.78, 11.6], [4.14, 11.61, 11.75], [0.16, 4.64, 11.88], [4.21, 0.27, 12.03], [-0.08, 15.01, 12.38], [2.79, 12.22, 12.41], [3.97, 8.76, 12.42], [2.75, 15.26, 12.46], [1.4, 6.82, 12.58], [-0.04, 11.92, 12.74], [1.87, 2.88, 12.89], [4.5, 1.54, 12.98], [5.34, 8.67, 13.32], [2.75, 8.84, 13.53], [4.08, 3.81, 13.72], [1.36, 0.88, 13.88], [4.07, 13.66, 14.15], [1.35, 10.73, 14.31], [2.68, 5.7, 14.5], [0.09, 5.87, 14.71], [0.93, 13.0, 15.05], [3.55, 11.66, 15.14], [0.04, 2.62, 15.29], [4.02, 7.72, 15.45], [2.58, 15.06, 15.57], [1.45, 5.78, 15.61], [2.63, 2.32, 15.62], [-0.01, 15.32, 15.65], [1.21, 14.27, 16.0], [5.3, 9.88, 16.11], [1.28, 2.92, 16.3], [3.94, 10.74, 16.4], [1.74, 7.15, 16.41], [2.71, 9.69, 16.51], [1.45, 4.51, 16.61], [4.11, 0.99, 17.09], [1.22, 13.83, 17.56], [0.89, 2.11, 17.63], [4.54, 7.59, 17.68], [4.11, 11.64, 17.75], [1.32, 8.71, 18.22], [3.98, 5.18, 18.7], [2.71, 0.0, 18.8], [3.69, 2.54, 18.9], [1.39, 14.73, 18.91], [4.15, 6.77, 19.01], [0.03, 15.59, 19.2], [4.12, 11.21, 19.31], [5.34, 10.16, 19.66], [2.79, 7.38, 19.69], [3.97, 3.91, 19.7], [2.75, 10.42, 19.74], [1.4, 1.97, 19.86], [5.38, 7.08, 20.02], [1.78, 13.81, 20.17], [4.4, 12.47, 20.26], [5.34, 3.82, 20.6], [2.75, 3.99, 20.81], [3.98, 14.75, 21.0], [1.26, 11.81, 21.16], [4.07, 8.82, 21.43], [1.35, 5.88, 21.59], [2.68, 0.85, 21.78], [0.09, 1.02, 21.99], [0.93, 8.15, 22.33], [3.55, 6.81, 22.42], [-0.05, 13.55, 22.57], [4.02, 2.88, 22.73], [2.58, 10.21, 22.85], [1.45, 0.95, 22.88], [2.52, 13.23, 22.97], [-0.01, 10.48, 22.91], [1.21, 9.42, 23.28], [5.29, 5.05, 23.41], [1.16, 13.87, 23.61], [3.92, 5.92, 23.7], [1.7, 2.36, 23.59], [2.73, 4.82, 23.73], [1.37, 15.47, 23.88], [4.06, 11.83, 24.52], [1.16, 8.96, 24.82], [0.74, 13.2, 25.01], [4.5, 2.29, 24.88], [4.0, 6.84, 25.02], [1.2, 3.9, 25.44], [3.61, 0.33, 26.67], [2.52, 10.92, 26.02], [3.61, 13.45, 26.56], [1.28, 9.86, 26.18], [4.1, 1.93, 26.38], [0.03, 10.9, 26.31], [3.87, 6.2, 26.55], [5.11, 5.17, 26.67], [2.74, 2.64, 26.86], [4.09, 14.74, 27.36], [2.38, 5.57, 26.67], [1.34, 12.69, 27.16], [-0.0, 2.2, 27.26], [1.43, 8.91, 27.44], [4.12, 7.27, 27.71], [0.24, 14.86, 27.65], [3.17, 14.71, 28.81], [0.98, 6.85, 28.06], [1.65, 1.09, 28.22], [2.27, 2.73, 52.18], [0.93, 4.7, 52.19], [5.01, 0.75, 50.24], [3.65, 2.72, 50.24], [2.29, 2.72, 48.27], [0.95, 0.75, 48.27], [5.01, 0.75, 46.31], [3.65, 2.72, 46.31], [2.29, 2.72, 44.34], [0.95, 0.74, 44.34], [5.01, 0.75, 42.37], [3.65, 2.72, 42.37], [2.29, 2.72, 40.4], [0.95, 0.74, 40.4], [5.01, 0.75, 38.43], [3.65, 2.72, 38.43], [2.29, 2.72, 36.47], [0.95, 0.74, 36.47], [5.03, 0.73, 34.5], [3.65, 2.71, 34.5], [2.28, 2.76, 32.55], [0.98, 0.75, 32.54], [5.04, 0.88, 30.65], [3.53, 2.72, 30.52], [3.19, 2.74, 53.42], [0.03, 4.69, 53.38], [2.25, 6.68, 52.18], [0.91, 8.64, 52.19], [4.99, 4.7, 50.24], [3.62, 6.67, 50.24], [2.27, 6.67, 48.27], [0.92, 4.69, 48.27], [4.99, 4.69, 46.31], [3.62, 6.66, 46.31], [2.26, 6.67, 44.34], [0.92, 4.69, 44.34], [4.99, 4.69, 42.37], [3.62, 6.66, 42.37], [2.26, 6.67, 40.4], [0.92, 4.69, 40.4], [4.99, 4.69, 38.43], [3.62, 6.66, 38.43], [2.26, 6.67, 36.47], [0.92, 4.69, 36.47], [4.98, 4.69, 34.51], [3.61, 6.66, 34.5], [2.18, 6.64, 32.57], [0.81, 4.68, 32.47], [5.08, 4.62, 30.32], [3.96, 6.6, 31.0], [3.17, 6.69, 53.42], [0.01, 8.64, 53.38], [2.22, 10.62, 52.18], [0.88, 12.59, 52.19], [4.97, 8.64, 50.24], [3.6, 10.61, 50.24], [2.24, 10.61, 48.27], [0.9, 8.64, 48.27], [4.96, 8.64, 46.31], [3.6, 10.61, 46.31], [2.24, 10.61, 44.34], [0.9, 8.63, 44.34], [4.96, 8.64, 42.37], [3.6, 10.61, 42.37], [2.24, 10.61, 40.4], [0.9, 8.63, 40.4], [4.96, 8.64, 38.43], [3.6, 10.61, 38.43], [2.24, 10.61, 36.47], [0.9, 8.63, 36.47], [4.96, 8.65, 34.51], [3.61, 10.63, 34.51], [2.24, 10.62, 32.55], [0.86, 8.66, 32.51], [5.08, 8.62, 30.43], [3.96, 10.62, 30.92], [3.14, 10.63, 53.42], [-0.02, 12.58, 53.38], [2.2, 14.57, 52.18], [0.95, 0.75, 52.19], [4.94, 12.59, 50.24], [3.58, 14.56, 50.24], [2.22, 14.56, 48.27], [0.88, 12.58, 48.27], [4.94, 12.58, 46.31], [3.58, 14.55, 46.31], [2.22, 14.56, 44.34], [0.88, 12.58, 44.34], [4.94, 12.58, 42.37], [3.58, 14.55, 42.37], [2.22, 14.56, 40.4], [0.88, 12.58, 40.4], [4.94, 12.58, 38.43], [3.58, 14.55, 38.43], [2.22, 14.56, 36.47], [0.88, 12.58, 36.47], [4.97, 12.6, 34.46], [3.55, 14.55, 34.42], [2.27, 14.55, 32.36], [0.86, 12.59, 32.42], [5.19, 12.54, 30.26], [3.83, 14.57, 30.4], [3.12, 14.58, 53.42], [0.05, 0.74, 53.38]], "relaxed_positions_A": [[4.16, 8.81, 7.06], [4.36, 2.79, 7.27], [2.6, 10.46, 7.28], [-0.06, 10.71, 7.64], [1.25, 2.45, 7.5], [4.0, 0.8, 7.88], [0.51, 7.66, 7.72], [3.93, 12.67, 8.27], [2.92, 4.25, 8.47], [1.4, 10.67, 8.37], [3.04, 7.55, 8.59], [0.16, 4.46, 8.54], [1.49, 3.54, 8.67], [5.3, 14.54, 8.95], [1.48, 7.85, 9.01], [4.06, 15.57, 9.13], [1.75, 12.05, 9.11], [2.79, 14.56, 9.26], [1.4, 9.43, 9.44], [4.2, 5.78, 9.92], [1.45, 2.93, 10.22], [1.0, 6.94, 10.25], [4.53, 12.32, 10.36], [4.27, 0.71, 10.48], [1.28, 13.65, 10.85], [3.96, 10.02, 11.44], [2.75, 4.85, 11.6], [3.74, 7.36, 11.69], [1.52, 3.78, 11.6], [4.14, 11.61, 11.75], [0.16, 4.64, 11.88], [4.21, 0.27, 12.03], [-0.08, 15.01, 12.38], [2.79, 12.22, 12.41], [3.97, 8.76, 12.42], [2.75, 15.26, 12.46], [1.4, 6.82, 12.58], [-0.04, 11.92, 12.74], [1.87, 2.88, 12.89], [4.5, 1.54, 12.98], [5.34, 8.67, 13.32], [2.75, 8.84, 13.53], [4.08, 3.81, 13.72], [1.36, 0.88, 13.88], [4.07, 13.66, 14.15], [1.35, 10.73, 14.31], [2.68, 5.7, 14.5], [0.09, 5.87, 14.71], [0.93, 13.0, 15.05], [3.55, 11.66, 15.14], [0.04, 2.62, 15.29], [4.02, 7.72, 15.45], [2.58, 15.06, 15.57], [1.45, 5.78, 15.61], [2.63, 2.32, 15.62], [-0.01, 15.32, 15.65], [1.21, 14.27, 16.0], [5.3, 9.88, 16.11], [1.28, 2.92, 16.3], [3.94, 10.74, 16.4], [1.74, 7.15, 16.41], [2.71, 9.69, 16.51], [1.45, 4.51, 16.61], [4.11, 0.99, 17.09], [1.22, 13.83, 17.56], [0.89, 2.11, 17.63], [4.54, 7.59, 17.68], [4.11, 11.64, 17.75], [1.32, 8.71, 18.22], [3.98, 5.18, 18.7], [2.71, 0.0, 18.8], [3.69, 2.54, 18.9], [1.39, 14.73, 18.91], [4.15, 6.77, 19.01], [0.03, 15.59, 19.2], [4.12, 11.21, 19.31], [5.34, 10.16, 19.66], [2.79, 7.38, 19.69], [3.97, 3.91, 19.7], [2.75, 10.42, 19.74], [1.4, 1.97, 19.86], [5.38, 7.08, 20.02], [1.78, 13.81, 20.17], [4.4, 12.47, 20.26], [5.34, 3.82, 20.6], [2.75, 3.99, 20.81], [3.98, 14.75, 21.0], [1.26, 11.81, 21.16], [4.07, 8.82, 21.43], [1.35, 5.88, 21.59], [2.68, 0.85, 21.78], [0.09, 1.02, 21.99], [0.93, 8.15, 22.33], [3.55, 6.81, 22.42], [-0.05, 13.55, 22.57], [4.02, 2.88, 22.73], [2.58, 10.21, 22.85], [1.45, 0.96, 22.87], [2.51, 13.22, 23.02], [-0.01, 10.48, 22.93], [1.21, 9.42, 23.28], [5.28, 5.05, 23.44], [1.15, 13.89, 23.61], [3.91, 5.93, 23.71], [1.7, 2.36, 23.6], [2.72, 4.83, 23.75], [1.36, 15.49, 23.89], [4.04, 11.83, 24.47], [1.17, 8.95, 24.82], [0.68, 13.25, 25.02], [4.51, 2.31, 24.96], [3.99, 6.84, 25.06], [1.18, 3.92, 25.38], [3.54, 0.31, 26.69], [2.5, 10.94, 26.0], [3.6, 13.42, 26.66], [1.28, 9.86, 26.16], [4.02, 1.91, 26.42], [0.01, 10.89, 26.32], [3.88, 6.19, 26.58], [5.14, 5.18, 26.7], [2.62, 2.59, 26.86], [4.03, 14.75, 27.42], [2.41, 5.52, 26.69], [1.29, 12.69, 27.11], [-0.17, 2.16, 27.44], [1.45, 8.92, 27.43], [4.09, 7.23, 27.79], [0.17, 14.9, 27.77], [3.11, 14.76, 28.88], [1.03, 6.86, 28.01], [1.57, 1.12, 28.25], [2.35, 2.73, 52.13], [1.01, 4.69, 52.14], [5.1, 0.75, 50.18], [3.73, 2.72, 50.19], [2.37, 2.72, 48.22], [1.03, 0.74, 48.22], [5.09, 0.74, 46.25], [3.73, 2.71, 46.25], [2.37, 2.72, 44.28], [1.03, 0.74, 44.28], [5.09, 0.74, 42.32], [3.73, 2.71, 42.32], [2.37, 2.72, 40.35], [1.03, 0.74, 40.35], [5.09, 0.74, 38.38], [3.73, 2.71, 38.38], [2.37, 2.72, 36.41], [1.03, 0.74, 36.41], [5.07, 0.74, 34.46], [3.74, 2.73, 34.45], [2.41, 2.74, 32.48], [1.07, 0.77, 32.51], [4.72, 0.91, 30.98], [3.53, 2.83, 30.29], [3.27, 2.74, 53.36], [0.11, 4.69, 53.33], [2.33, 6.67, 52.13], [0.99, 8.64, 52.14], [5.07, 4.69, 50.18], [3.71, 6.66, 50.19], [2.35, 6.66, 48.22], [1.0, 4.69, 48.22], [5.07, 4.69, 46.25], [3.7, 6.66, 46.25], [2.35, 6.66, 44.28], [1.0, 4.68, 44.28], [5.07, 4.69, 42.32], [3.7, 6.66, 42.32], [2.35, 6.66, 40.35], [1.0, 4.68, 40.35], [5.07, 4.69, 38.38], [3.7, 6.66, 38.38], [2.35, 6.66, 36.41], [1.0, 4.68, 36.41], [5.09, 4.68, 34.44], [3.71, 6.65, 34.43], [2.29, 6.64, 32.46], [0.93, 4.68, 32.4], [5.19, 4.64, 30.29], [4.13, 6.66, 30.98], [3.25, 6.68, 53.36], [0.09, 8.63, 53.33], [2.31, 10.62, 52.13], [0.97, 12.58, 52.14], [5.05, 8.64, 50.18], [3.68, 10.61, 50.19], [2.32, 10.61, 48.22], [0.98, 8.63, 48.22], [5.05, 8.63, 46.25], [3.68, 10.6, 46.25], [2.32, 10.61, 44.28], [0.98, 8.63, 44.28], [5.05, 8.63, 42.32], [3.68, 10.6, 42.32], [2.32, 10.61, 40.35], [0.98, 8.63, 40.35], [5.05, 8.63, 38.38], [3.68, 10.6, 38.38], [2.32, 10.61, 36.41], [0.98, 8.63, 36.41], [5.05, 8.63, 34.45], [3.7, 10.61, 34.46], [2.29, 10.62, 32.51], [0.96, 8.64, 32.48], [5.25, 8.69, 30.36], [4.04, 10.63, 30.94], [3.22, 10.63, 53.36], [0.06, 12.58, 53.33], [2.28, 14.56, 52.13], [1.04, 0.75, 52.14], [5.03, 12.58, 50.18], [3.66, 14.55, 50.19], [2.3, 14.55, 48.22], [0.96, 12.58, 48.22], [5.02, 12.58, 46.25], [3.66, 14.55, 46.25], [2.3, 14.55, 44.28], [0.96, 12.57, 44.28], [5.02, 12.58, 42.32], [3.66, 14.55, 42.32], [2.3, 14.55, 40.35], [0.96, 12.57, 40.35], [5.02, 12.58, 38.38], [3.66, 14.55, 38.38], [2.3, 14.55, 36.41], [0.96, 12.57, 36.41], [5.03, 12.6, 34.43], [3.62, 14.54, 34.39], [2.28, 14.53, 32.36], [0.89, 12.55, 32.4], [5.23, 12.56, 30.22], [3.79, 14.54, 30.42], [3.2, 14.57, 53.36], [0.13, 0.74, 53.33]], "largest_force_eV_per_A": 0.071}, "notes_on_the_results": {"warnings": ["Alone, the slab of La₂Si₂O₇ has states deep in its gap, as a face that isn't fully reconstructed does. Its bare levels, the dipole and the work may therefore be far from a real surface's, and so may the line-up where the crystals hardly bond.", "Alone, the slab of SiGe has states deep in its gap, as a face that isn't fully reconstructed does. Its bare levels, the dipole and the work may therefore be far from a real surface's, and so may the line-up where the crystals hardly bond."]}, "run_times": ["structure search with the learned potential PET-MAD and D3 (236 atoms): 702 s on 16 vCPUs (AMD EPYC).", "r²SCAN+rVV10 potentials and edges of a bulk crystal in our DFT code, 2 runs (2 to 44 atoms): 3 to 11 s each on 16 vCPUs (AMD EPYC).", "HSE06 band edges of a bulk crystal in our DFT code (44 atoms): 19 s on 60 vCPUs (AMD EPYC).", "HSE06 band edges of a bulk crystal in our DFT code (2 atoms): 4 s on 16 vCPUs (AMD EPYC).", "r²SCAN+rVV10 relaxation of a slab in our DFT code, 3 runs (104 to 236 atoms): 144 to 1,791 s each on 16 vCPUs (AMD EPYC, Intel Xeon).", "r²SCAN+rVV10 single point of a slab in our DFT code, 3 runs (104 to 236 atoms): 81 to 477 s each on 16 vCPUs (Intel Xeon)."]}